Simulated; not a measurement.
{"formula": "CaGa2P2", "space_group": "R-3m", "property": "band gap", "method": {"name": "HSE06, without phonons or spin–orbit coupling, but for the values that name the coupling", "program": "dft", "known_error": "In our tests on 27 semiconductors to which it gave under 1 eV, HSE06 missed the measured gap by 0.2 eV on average."}, "notes": ["Coordinates of k are in the reciprocal axes of the conventional cell."], "structure": {"cell": {"a": 3.849, "c": 24.508}, "sites": [["Ca", "3a", 0, 0, 0], ["Ga", "6c", 0, 0, 0.4503], ["P", "6c", 0, 0, 0.2563]], "relaxed_in": "r²SCAN", "starting_structure": "a guess, made by putting other elements into another crystal's structure, and relaxing or resizing it with learned potentials"}, "values": {"band_gap_eV": 0.68, "gap_type": "indirect", "valence_top_at": "zone-boundary point k = (0, 0, 1.5)", "conduction_bottom_at": "zone-boundary point k = (0, 0.5, 1)", "least_direct_gap_eV": 1.38, "least_direct_gap_at": "zone-boundary point k = (0, 0, 1.5)", "band_gap_with_spin_orbit_eV": 0.67}, "ground_state": {"method": "r²SCAN", "program": "dft", "energy_above_hull_meV_per_atom": 0, "band_gap_eV": 0.38, "magnetic_order": "none"}, "notes_on_the_results": {"notes": ["The gap with spin–orbit coupling is HSE06's, less the 0.01 eV that the coupling takes from the gap in r²SCAN on this structure."]}, "run_times": {"this_property": ["HSE06 single point with band energies (5 atoms, 196 k-points, bands at 2 k-points): 15 s on 16 vCPUs (AMD EPYC).", "r²SCAN+SOC single point with band energies (5 atoms, 196 k-points, with a search for the band edges over many further k-points): 6 s on 16 vCPUs (AMD EPYC).", "Together these used 5.6 vCPU-minutes.", "Of these, the runs added for a study of the band edges with spin–orbit coupling (methods run: r²SCAN+SOC) used 96 vCPU-seconds.", "A calculation may also rest on runs that weren't added for it."]}}